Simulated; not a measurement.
{"property": "how strain changes a point defect's energies", "host": "wurtzite AlN", "formula": "AlN", "defect": "C on a site of N paired with O on a site of N", "symbol": "C_N–O_N", "method": "Plane-wave PAW DFT, in a supercell of 300 sites with one k-point at Γ, Gaussian smearing of 0.01 eV and no symmetry, at 0 K and without vibrations, dispersion or spin–orbit coupling. Each charge starts from its own lowest site, structure and spin, which a search of many sites, rebonded shapes and random moves had found in r²SCAN and HSE06, without strain and with an older build. HSE06 relaxed the atoms to 0.005 eV/Å without strain, and to 0.01 at each strain of the series. DD-r²SCAN and r²SCAN each moved the atoms again, without strain. Each method has its own lattice and elastic constants, and its cutoff's middle is 510 eV in HSE06, 570 eV in DD-r²SCAN and 570 eV in r²SCAN. DD-r²SCAN is a dielectric-dependent global hybrid on r²SCAN, whose 23.6% of exact exchange is the inverse of r²SCAN's optical permittivity. G₀W₀ gives only the slope of the host's gap, on r²SCAN's orbitals and lattice and among 6×6×2 k-points, and warned that its gap or screening isn't converged. Each relaxed cell was searched for lower electronic states, with an open shell's net spin held. A strained one starts from the unstrained structure and magnetic order, so another form may come lower under strain. Dipoles come from the stress less the perfect supercell's, averaged over the defect's own symmetry. Charged formation energies have Kumagai and Oba's correction, with r²SCAN's static permittivity and its slope in the strain. Their dipoles take the band edge's own slope, in place of the program's estimated offset.", "known_error": "Against measurements, and as a share of their mean size, HSE06 missed the volumes of 12 dopants in Si, Ge, GaAs and diamond by 20% on average, the pressure shifts of 16 levels in Si, Ge, GaAs and InP by 19%, and the traceless dipoles of 6 defects in Si and diamond by 26%, with every clear sign right. Most of those levels' shifts are largely the band's own. No other host was checked, and so no oxide or nitride.", "definitions": "Strain and stress are positive in tension. The conventional cell's a lies along x and its b in the plane of x and y, and tensors are listed as xx, yy, zz, yz, xz and xy. The elastic dipole is minus the formation energy's slope in the strain, with the atoms' chemical potentials fixed. The relaxation volume is that energy's slope in the pressure, where 1 Å³ is 6.24 meV/GPa. It's the crystal's change of volume at a fixed number of sites. An atom's listed neighbours are only its nearest, and may leave out bonds that are over about a tenth longer. A charged defect's values depend on where its electrons go, and have the Fermi level tied to the valence band's top unless they name the conduction band. Where a strain splits either edge, dipoles and slopes take its mean, while the series takes the highest valence state and the lowest conduction one. Under biaxial strain the crystal is a film on the named plane with a free face, and under uniaxial stress a bar along the named direction with free sides, both by linear elasticity. Slopes are for the printed orientation under each equivalent plane or direction. The series takes at each sign the one that lowers the energy most, as if the defect could turn. Each charge is oriented and turned by itself, so the difference of two charges' printed slopes needn't be a level's. The values hold only for the printed form and its copies under the host's symmetry. Any form on an unlike site or along an unlike bond (basal instead of along c, or the reverse) wasn't strained, though it can lie close in energy and have slopes of the other sign.", "notes": ["At the charge +2: In the search this pair lay above its separated parts at every Fermi level, so it isn't bound, and would last only while they can't move.", "By the search it can also take the charge -2, at which it wasn't strained.", "At a biaxial strain of -2% in HSE06, the charge +1 may have changed its form, as its energy is 19 meV lower than the stresses account for."], "host_crystal": {"space_group": "P6_3mc", "a_b_c_Å": {"HSE06": [3.105, 3.105, 4.968], "DD-r²SCAN": [3.094, 3.094, 4.951], "r²SCAN": [3.107, 3.107, 4.979]}, "volume_per_atom_Å3": {"HSE06": 10.37, "DD-r²SCAN": 10.26, "r²SCAN": 10.41}, "bulk_modulus_GPa": {"HSE06": 212, "DD-r²SCAN": 220, "r²SCAN": 210}, "elastic_constants_in_HSE06_GPa": {"C11": 406, "C12": 140, "C13": 110, "C33": 381, "C44": 123, "C66": 133}, "band_gap_eV": {"HSE06": 5.62, "DD-r²SCAN": 6.79, "r²SCAN": 4.91}, "gap_under_pressure_meV_per_GPa": {"HSE06": 43.7, "DD-r²SCAN": 43.8, "r²SCAN": 42.1, "G₀W₀": 47.5}, "dipole_to_add_per_unit_charge_for_the_conduction_band_in_HSE06_eV": [12.2, 12.2, 4.4, 0.0, 0.0, 0.0]}, "states": [{"charge": 2, "net_spin_μB": 2, "structure_in_HSE06": {"point_group_within_0.04_Å": "1", "in_words": "One O has 4 Al at 1.90 to 1.98 Å, and lies on a site of N, which in the perfect crystal has 4 neighbours at a mean 1.89 Å. One C has 4 Al at 1.94 to 2.14 Å, and lies on a site of N, which in the perfect crystal has 4 neighbours at a mean 1.89 Å. The largest moments, in μB, are 1.02 on C, 0.10 on Al and 0.10 on Al.", "nearest_atoms_Å": ["O 0.78 -1.33 -0.02", "C -0.78 1.33 0.02", "Al -0.81 -0.52 0.63", "Al 0.77 -3.17 0.59", "Al 2.36 -0.36 0.59", "Al 0.77 -1.29 -2.00", "Al -2.43 2.42 0.59", "Al 0.87 2.42 0.61", "Al -0.80 1.44 -2.12"]}, "Bader_charges_and_volumes_in_HSE06": "O -1.79 e and 14.6 Å³; C -1.91 e and 18.3 Å³; the perfect host's Al +2.48 e and 3.7 Å³; the perfect host's N -2.48 e and 17.0 Å³", "elastic_dipole_eV": {"HSE06": [-2.6, 3.4, 14.3, -1.1, 0.2, -0.4], "DD-r²SCAN": [-2.6, 3.5, 14.6, -1.2, 0.2, -0.4], "r²SCAN": [-2.4, 3.2, 14.4, -1.0, 0.3, -0.6]}, "relaxation_volume_Å3": {"HSE06": 4.3, "DD-r²SCAN": 4.2, "r²SCAN": 4.3}, "relaxation_volume_with_the_Fermi_level_at_the_conduction_band_Å3": {"HSE06": 18.2, "DD-r²SCAN": 18.3, "r²SCAN": 17.8}, "slopes_of_the_formation_energy": {"meV_per_%_of_biaxial_strain": {"(0 0 1)": {"HSE06": 74, "DD-r²SCAN": 74, "r²SCAN": 71}}, "meV_per_%_of_strain_under_uniaxial_stress": {"[1 0 0]": {"HSE06": 65, "DD-r²SCAN": 66, "r²SCAN": 62}, "[1 1 0]": {"HSE06": 12, "DD-r²SCAN": 11, "r²SCAN": 14}, "[0 1 0]": {"HSE06": 2, "DD-r²SCAN": 2, "r²SCAN": 0}}}}, {"charge": 1, "net_spin_μB": 1, "structure_in_HSE06": {"point_group_within_0.04_Å": "1", "in_words": "One O has 4 Al at 1.93 to 1.96 Å, and lies on a site of N, which in the perfect crystal has 4 neighbours at a mean 1.89 Å. One C has 4 Al at 1.90 to 2.04 Å, and lies on a site of N, which in the perfect crystal has 4 neighbours at a mean 1.89 Å. The largest moments, in μB, are 0.49 on C and 0.10 on Al.", "nearest_atoms_Å": ["O 0.78 -1.35 -0.04", "C -0.78 1.35 0.04", "Al -0.85 -0.47 0.61", "Al 0.77 -3.17 0.57", "Al 0.84 2.32 0.53", "Al -2.41 2.30 0.54", "Al 2.36 -0.38 0.57", "Al 0.77 -1.30 -2.00", "Al -0.78 1.43 -2.00"]}, "Bader_charges_and_volumes_in_HSE06": "O -1.79 e and 14.7 Å³; C -2.48 e and 19.1 Å³", "elastic_dipole_eV": {"HSE06": [3.1, 2.2, 5.9, -1.9, -0.6, 0.4], "DD-r²SCAN": [3.2, 2.2, 6.1, -2.0, -0.6, 0.4], "r²SCAN": [3.3, 2.3, 6.1, -1.8, -0.7, 0.3]}, "relaxation_volume_Å3": {"HSE06": 3.0, "DD-r²SCAN": 2.9, "r²SCAN": 3.1}, "relaxation_volume_with_the_Fermi_level_at_the_conduction_band_Å3": {"HSE06": 10.0, "DD-r²SCAN": 9.9, "r²SCAN": 9.8}, "slopes_of_the_formation_energy": {"meV_per_%_of_biaxial_strain": {"(0 0 1)": {"HSE06": -20, "DD-r²SCAN": -19, "r²SCAN": -23}}, "meV_per_%_of_strain_under_uniaxial_stress": {"[1 0 0]": {"HSE06": -13, "DD-r²SCAN": -13, "r²SCAN": -14}, "[1 1 0]": {"HSE06": -8, "DD-r²SCAN": -8, "r²SCAN": -9}, "[0 1 0]": {"HSE06": 0, "DD-r²SCAN": 0, "r²SCAN": -1}}}}, {"charge": 0, "net_spin_μB": 0, "structure_in_HSE06": {"point_group_within_0.1_Å": "m", "in_words": "One O has 4 Al at 1.92 to 2.03 Å, and lies on a site of N, which in the perfect crystal has 4 neighbours at a mean 1.89 Å. One C has 4 Al at 1.88 to 1.90 Å, and lies on a site of N, which in the perfect crystal has 4 neighbours at a mean 1.89 Å.", "nearest_atoms_Å": ["O -0.78 0.45 -1.28", "C 0.78 -0.45 1.28", "Al 0.87 -0.50 -0.60", "Al -0.76 0.44 1.88", "Al 0.80 -2.26 1.86", "Al 2.36 0.44 1.86", "Al -0.75 0.43 -3.20", "Al -2.34 -0.48 -0.61", "Al -0.75 2.27 -0.61"]}, "Bader_charges_and_volumes_in_HSE06": "O -1.79 e and 14.7 Å³; C -3.05 e and 20.1 Å³", "elastic_dipole_eV": {"HSE06": [4.9, 4.5, 3.1, 0.2, -0.3, -0.4], "DD-r²SCAN": [5.0, 4.6, 3.0, 0.2, -0.3, -0.4], "r²SCAN": [4.9, 4.5, 3.1, 0.2, -0.3, -0.4]}, "relaxation_volume_Å3": {"HSE06": 3.1, "DD-r²SCAN": 3.0, "r²SCAN": 3.1}, "slopes_of_the_formation_energy": {"meV_per_%_of_biaxial_strain": {"(0 0 1)": {"HSE06": -77, "DD-r²SCAN": -79, "r²SCAN": -77}}, "meV_per_%_of_strain_under_uniaxial_stress": {"[1 0 0], [0 1 0]": {"HSE06": -30, "DD-r²SCAN": -31, "r²SCAN": -30}, "[1 1 0]": {"HSE06": -21, "DD-r²SCAN": -22, "r²SCAN": -22}}}}], "levels": [{"transition": "(+2/+1)", "notes": ["In r²SCAN it lies outside the gap."], "above_the_valence_band_eV": {"HSE06": 0.21, "DD-r²SCAN": 0.67, "r²SCAN": -0.22}, "growth_of_its_distance_from_the_valence_band_meV_per_GPa": {"HSE06": -8, "DD-r²SCAN": -8, "r²SCAN": -8}, "growth_of_its_distance_from_the_conduction_band_meV_per_GPa": {"HSE06": 52, "DD-r²SCAN": 52, "r²SCAN": 50}}, {"transition": "(+1/0)", "notes": ["These charges' lowest forms are different centres, on unlike sites, along unlike axes or with their parts exchanged. So this level and its shifts hold only if the defect can move from one to the other."], "above_the_valence_band_eV": {"HSE06": 1.15, "DD-r²SCAN": 1.7, "r²SCAN": 0.7}, "growth_of_its_distance_from_the_valence_band_meV_per_GPa": {"HSE06": 1, "DD-r²SCAN": 1, "r²SCAN": 0}, "growth_of_its_distance_from_the_conduction_band_meV_per_GPa": {"HSE06": 43, "DD-r²SCAN": 43, "r²SCAN": 42}}], "agreement_of_the_methods": "Each of the defect's volumes and slopes has 3 methods. Of the 17 that aren't close to zero, they agree on every sign, and their range is a median 4% of the largest size. They agree on the order of the charges' volumes.", "series_in_HSE06": {"hydrostatic_pressure": {"volume_change_%": [-1.5, 0.0, 1.5], "pressure_GPa": [3.27, 0.0, -3.08], "band_gap_eV": [5.761, 5.623, 5.485], "charge_+2": {"change_in_formation_energy_meV": [84, 0, -84], "the_same_at_the_conduction_band_meV": [361, 0, -359], "mean_distance_from_O_to_its_4_nearest_Al_Å": [1.932, 1.944, 1.956], "mean_distance_from_C_to_its_4_nearest_Al_Å": [2.04, 2.053, 2.066]}, "charge_+1": {"change_in_formation_energy_meV": [59, 0, -59], "the_same_at_the_conduction_band_meV": [197, 0, -197], "mean_distance_from_O_to_its_4_nearest_Al_Å": [1.938, 1.95, 1.962], "mean_distance_from_C_to_its_4_nearest_Al_Å": [1.952, 1.962, 1.973]}, "charge_0": {"change_in_formation_energy_meV": [61, 0, -62], "mean_distance_from_O_to_its_4_nearest_Al_Å": [1.944, 1.956, 1.968], "mean_distance_from_C_to_its_4_nearest_Al_Å": [1.883, 1.891, 1.899]}, "(+2/+1)_above_the_valence_band_eV": [0.185, 0.211, 0.235], "(+1/0)_between_different_centres_above_the_valence_band_eV": [1.148, 1.146, 1.143]}, "biaxial_strain_on_(0 0 1)": {"strain_%": [-2.0, -1.0, 0.0, 1.0, 2.0], "stress_GPa": [-10.51, -5.05, 0.0, 4.65, 8.92], "volume_change_per_unit_strain": 1.42, "band_gap_eV": [6.014, 5.84, 5.623, 5.405, 5.189], "rise_of_the_valence_top_beyond_its_mean_slope_meV": [28, -2, 0, -4, -15], "charge_+2": {"change_in_formation_energy_meV": [-118, -84, 0, 61, 98], "the_same_at_the_conduction_band_meV": [665, 351, 0, -375, -770], "mean_distance_from_O_to_its_4_nearest_Al_Å": [1.923, 1.933, 1.944, 1.956, 1.968], "mean_distance_from_C_to_its_4_nearest_Al_Å": [2.027, 2.041, 2.053, 2.066, 2.079]}, "charge_+1": {"change_in_formation_energy_meV": [-21, 13, 0, -26, -61], "the_same_at_the_conduction_band_meV": [370, 230, 0, -244, -494], "mean_distance_from_O_to_its_4_nearest_Al_Å": [1.925, 1.939, 1.95, 1.962, 1.973], "mean_distance_from_C_to_its_4_nearest_Al_Å": [1.944, 1.952, 1.962, 1.973, 1.983]}, "charge_0": {"change_in_formation_energy_meV": [142, 74, 0, -79, -164], "mean_distance_from_O_to_its_4_nearest_Al_Å": [1.931, 1.944, 1.956, 1.969, 1.983], "mean_distance_from_C_to_its_4_nearest_Al_Å": [1.873, 1.882, 1.891, 1.901, 1.911]}, "(+2/+1)_above_the_valence_band_eV": [0.307, 0.307, 0.211, 0.124, 0.052], "(+1/0)_between_different_centres_above_the_valence_band_eV": [1.309, 1.207, 1.146, 1.092, 1.042]}, "uniaxial_stress_along_[1 0 0]_unless_another_is_named": {"strain_%": [-1.0, 0.0, 1.0], "stress_GPa": [-3.53, 0.0, 3.35], "volume_change_per_unit_strain": 0.51, "band_gap_eV": [5.698, 5.623, 5.544], "charge_+2": {"direction": ["[1 0 0]", null, "[0 1 0]"], "change_in_formation_energy_meV": [-70, 0, -1], "the_same_at_the_conduction_band_meV": [81, 0, -158], "mean_distance_from_O_to_its_4_nearest_Al_Å": [1.941, 1.944, 1.947], "mean_distance_from_C_to_its_4_nearest_Al_Å": [2.049, 2.053, 2.057]}, "charge_+1": {"direction": ["[0 1 0]", null, "[1 0 0]"], "change_in_formation_energy_meV": [-2, 0, -14], "the_same_at_the_conduction_band_meV": [74, 0, -93], "mean_distance_from_O_to_its_4_nearest_Al_Å": [1.947, 1.95, 1.955], "mean_distance_from_C_to_its_4_nearest_Al_Å": [1.959, 1.962, 1.966]}, "charge_0": {"direction": ["[1 1 0]", null, "[1 0 0]"], "change_in_formation_energy_meV": [20, 0, -32], "mean_distance_from_O_to_its_4_nearest_Al_Å": [1.952, 1.956, 1.961], "mean_distance_from_C_to_its_4_nearest_Al_Å": [1.888, 1.891, 1.895]}, "(+2/+1)_above_the_valence_band_eV": [0.279, 0.211, 0.197], "(+1/0)_between_different_centres_above_the_valence_band_eV": [1.168, 1.146, 1.128]}}, "run_times": ["HSE06 relaxation and search for lower states of the perfect supercell, in the DFT code (300 atoms): 30 s on one H100.", "HSE06 relaxation and search for lower states, in the DFT code, 4 runs (300 atoms): 32 to 61 s each on one H200.", "HSE06 relaxations and searches for lower states under strain of the perfect supercell, in the DFT code, 5 runs (300 atoms): 50 to 97 s each on one H200.", "HSE06 relaxations and searches for lower states under strain, in the DFT code, 3 runs (300 atoms): 207 to 279 s each on one H200.", "DD-r²SCAN relaxation and search for lower states of the perfect supercell, in the DFT code (300 atoms): 43 s on one H200.", "DD-r²SCAN relaxation and search for lower states, in the DFT code, 3 runs (300 atoms): 43 to 58 s each on one H200.", "r²SCAN relaxation and search for lower states of the perfect supercell, in the DFT code (300 atoms): 66 s on 16 vCPUs (AMD EPYC).", "r²SCAN relaxation and search for lower states, in the DFT code, 3 runs (300 atoms): 141 to 218 s each on 16 vCPUs (AMD EPYC)."]}